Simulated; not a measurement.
{"material": "Fd-3m La₂Zr₂O₇(110) on Fm-3m BaF₂(110)", "family": "junctions of semiconductors and insulators", "design": {"substrate": "BaF2", "film": "La2Zr2O7", "fit": 1}, "method": "One abrupt interface between two stoichiometric slabs in vacuum, at 0 K, with the film strained to the substrate. Indices are on the axes of each space group's standard setting. Each crystal was relaxed beforehand in r²SCAN+rVV10 in VASP. The learned potential PET-MAD ranked its faces and endings, and with D3 chose the arrangement, and but for magnetic metals and some other magnets set the film's thinning and inner displacements and each slab's far face, which DFT holds as they are. r²SCAN+rVV10 in our DFT code (PAW, 480 eV, dipole correction) relaxed up to 6 Å on each side of the interface, and the same atoms of each slab alone, for up to three pairs of endings. The values are those of the pair with the highest work of separation less the cost of its two cuts, which is the potential's less what the bare slabs gain in DFT. Band edges are those of the unstrained bulk crystals in HSE06, plus any spin–orbit shift from r²SCAN in VASP, lined up by the atoms' potentials in each slab's middle, and followed to the interface along any field there.", "check_against_measurements": {"summary": "The valence offsets were compared with published measurements on 103 pairs, whatever face was measured, and the conduction offsets on 40, many of them derived from measured gaps. They were 0.91 and 0.93 eV off (root mean square). Half of the valence offsets were within 0.38 eV, but 19 missed by over 1 eV, and the worst by 3.9 eV. Sorted afterwards, those with a face that is said to be made neutral by a partly filled plane, or with a warning of a field, did no better than predicting no change, and those with a gap of over 6 eV were about 1.2 eV off. The work and the dipole are unchecked. About a fifth of the library was added after this comparison: most of its magnets, ordered alloys and semimetals, every crystal of over 24 atoms, and those with Pr, Nd or a noble gas.", "properties": {"valence offset": {"bar": "missed, with a mean error in a change of 0.92 eV, against a bar of 0.35 and 1.76 for predicting no change", "least_change_taken_as_resolved": "0.95 eV"}, "conduction offset": {"bar": "missed, with a mean error in a change of 0.70 eV, against a bar of 0.35 and 1.42 for predicting no change", "least_change_taken_as_resolved": "0.95 eV"}}}, "known_limit": "Our DFT code often warns that a k-mesh, which is shifted off Γ, lacks the crystal's symmetry. For 107 bulk crystals with that warning, the HSE06 gaps were within 0.1 eV of VASP's. Its effect on the slabs is untested.", "warnings": ["Nothing tests how far the two crystals would react in time, or whether this interface could be grown. Other faces, endings or oxygen contents can give very different values."], "caution": "Some of these results are doubtful; see the notes after them.", "substrate": {"formula": "BaF2", "space_group": "Fm-3m", "lattice_lengths_A": [6.155, 6.155, 6.155], "face": "(110)", "cells_in_the_ending": 1, "outer_planes_before_relaxing": "BaF₂, BaF₂ at 2.2 Å", "on_the_relaxed_bare_face": "each element's outermost atom lies at a depth of 0.0 Å for F and 0.1 Å for Ba", "hse06_gap_eV": 8.84, "r2scan_rvv10_gap_without_spin_orbit_coupling_eV": 7.31, "spin_orbit_coupling_included": true, "bare_ionisation_energy_eV": 8.22, "bare_electron_affinity_eV": -0.62}, "film": {"formula": "La2Zr2O7", "space_group": "Fd-3m", "lattice_lengths_A": [10.784, 10.784, 10.784], "face": "(110)", "cells_in_the_ending": 1, "outer_planes_before_relaxing": "O₂, LaZr at 0.3 Å, O₂ at 0.7 Å, La₂Zr₂O₆ at 2.2 Å (the cut goes through a plane of O₄, and leaves it partly filled, with O₂)", "on_the_relaxed_bare_face": "each element's outermost atom lies at a depth of 0.0 Å for O, 0.2 Å for La and 0.3 Å for Zr", "note": "The lattice lengths are the unstrained crystal's, and the bare levels the strained film's.", "hse06_gap_eV": 5.55, "r2scan_rvv10_gap_without_spin_orbit_coupling_eV": 4.49, "spin_orbit_coupling_included": true, "bare_ionisation_energy_eV": 6.64, "bare_electron_affinity_eV": 1.1}, "fit": "1 cell of La₂Zr₂O₇(110) on 3 of BaF₂(110), with [1-10] along [1-1-2], in 80.4 Å² and 191 atoms; the film is strained by −1.1% and −1.1% in the plane and +1.0% along its normal", "values": {"valence_offset_eV": 2.52, "conduction_offset_eV": -0.77, "work_of_separation_J_per_m2": 0.62, "shortest_distance_across_A": 2.27, "interface_dipole_eV": 0.94, "alignment": "straddling (type I), with the lower conduction edge in La₂Zr₂O₇ and the higher valence edge in La₂Zr₂O₇"}, "standard_errors": {}, "definitions": {"valence_offset_eV": "The film's valence edge less the substrate's.", "conduction_offset_eV": "The film's conduction edge less the substrate's.", "work_of_separation_J_per_m2": "The energy to part the interface into two relaxed slabs, with the film still strained.", "shortest_distance_across_A": "The shortest distance between an atom of the substrate and one of the film.", "interface_dipole_eV": "How far joining raises the film's levels against the substrate's, from where a common vacuum level puts them."}, "search": ["the learned potential PET-MAD, with D3's dispersion, relaxed 32 placings, and has a work of separation of 0.67 J/m² for this one", "BaF₂ ends, before relaxing and in one cell of its face, in BaF₂, BaF₂ at 2.2 Å", "La₂Zr₂O₇ ends, before relaxing and in one cell of its face, in O₂, LaZr at 0.3 Å, O₂ at 0.7 Å, La₂Zr₂O₆ at 2.2 Å (the cut goes through a plane of O₄, and leaves it partly filled, with O₂)"], "other_endings": [], "bonding": "shortest distance across 2.27 Å (Zr–F, the film's atom first); contacts within 1.17 times their covalent radii and 0.7 Å of both atoms' shortest: Zr–F 1.2 per nm² at 2.27 Å, La–F 2.5 per nm² at 2.34–2.62 Å, O–Ba 3.7 per nm² at 2.59–2.87 Å", "structure": {"cell_A": [[4.352, 6.155, 0.0], [-8.705, 6.155, 0.0], [0.0, 0.0, 53.76]], "symbols": "Ba F F Ba F F Ba F F Ba F F Ba F F Ba F F Ba F F Ba F F Ba F F Ba F F Ba F F Ba F F Ba F F Ba F F Ba F F Ba F F Ba F F Ba F F Ba F F Ba F F Ba F F Ba F F Ba F F Ba F F Ba F F Ba F F Ba F F O O La Zr O O La La Zr Zr O O O O O O O O O O La La Zr Zr O O O O La La Zr Zr O O O O O O O O O O La La Zr Zr O O O O La La Zr Zr O O O O O O O O O O La La Zr Zr O O O O La La Zr Zr O O O O O O O O O O La La Zr Zr O O O O La La Zr Zr O O O O O O O O La Zr O O", "substrate_atoms": 81, "positions_from_the_learned_potential_A": [[-4.35, 6.16, 7.48], [-2.18, 7.58, 7.4], [-6.53, 4.73, 7.39], [-2.18, 9.23, 9.45], [-4.35, 10.78, 9.53], [-4.35, 7.68, 9.53], [-4.35, 6.16, 11.73], [-2.18, 7.7, 11.69], [-2.18, 10.77, 11.69], [-2.18, 9.23, 13.89], [-4.35, 10.77, 13.89], [-4.35, 7.69, 13.89], [-4.35, 6.16, 16.07], [-2.18, 7.69, 16.07], [-6.53, 4.62, 16.07], [-2.18, 9.23, 18.25], [-4.35, 10.77, 18.25], [-4.35, 7.69, 18.25], [-4.37, 6.14, 20.34], [-2.17, 7.72, 20.47], [-2.2, 10.75, 20.48], [-2.25, 9.24, 22.66], [-4.33, 10.86, 22.65], [-4.32, 7.63, 22.43], [-4.14, 6.1, 24.47], [-2.18, 7.76, 25.09], [-6.43, 5.03, 24.98], [4.35, 6.16, 7.48], [-6.53, 7.58, 7.4], [2.18, 4.73, 7.39], [2.17, 3.08, 9.45], [-0.0, 4.63, 9.53], [0.0, 1.53, 9.53], [4.35, 6.16, 11.73], [-6.53, 7.7, 11.69], [2.18, 4.61, 11.69], [-6.53, 9.23, 13.89], [0.0, 4.62, 13.89], [0.0, 1.54, 13.89], [0.0, 0.0, 16.07], [-6.53, 7.69, 16.07], [2.18, 4.62, 16.07], [2.18, 3.08, 18.25], [0.0, 4.62, 18.25], [-0.0, 1.54, 18.25], [0.02, 0.02, 20.41], [-6.53, 7.72, 20.47], [2.2, 4.61, 20.51], [-6.48, 9.3, 22.72], [0.03, 4.65, 22.66], [0.1, 1.59, 22.69], [4.07, 6.2, 24.76], [-4.74, 8.7, 24.82], [1.99, 4.7, 24.88], [-0.0, 6.16, 7.48], [2.18, 7.58, 7.4], [-2.18, 4.73, 7.39], [-2.18, 3.08, 9.45], [-4.35, 4.63, 9.53], [0.0, 7.68, 9.53], [-0.0, 6.16, 11.73], [-2.18, 1.55, 11.69], [-2.18, 4.61, 11.69], [-2.18, 3.08, 13.89], [-4.35, 4.62, 13.89], [-0.0, 7.69, 13.89], [0.0, 6.16, 16.07], [-2.18, 1.54, 16.07], [-2.18, 4.62, 16.07], [-2.18, 3.08, 18.25], [-4.35, 4.62, 18.25], [0.0, 7.69, 18.25], [-0.0, 6.15, 20.44], [2.18, 7.69, 20.48], [-2.17, 4.61, 20.46], [-2.15, 3.06, 22.63], [-4.4, 4.53, 22.53], [-0.1, 7.68, 22.69], [-0.03, 6.19, 24.82], [2.04, 7.69, 24.74], [-2.1, 4.72, 24.68], [-4.06, 11.01, 46.36], [-6.45, 7.63, 46.37], [-4.01, 8.46, 46.16], [-6.52, 5.6, 46.04], [-4.42, 5.92, 45.8], [-1.76, 9.67, 45.79], [1.27, 2.44, 44.36], [3.41, 5.47, 44.35], [-3.24, 5.47, 44.2], [-0.95, 8.7, 44.2], [-5.03, 9.16, 44.32], [-0.81, 1.56, 44.23], [-3.48, 3.45, 44.31], [-2.38, 7.29, 44.62], [-7.07, 5.99, 44.19], [1.09, 4.84, 44.27], [-4.37, 6.04, 42.68], [-1.81, 4.97, 42.75], [-0.0, 7.53, 42.74], [-1.86, 9.58, 42.67], [-1.98, 2.39, 42.47], [-4.3, 8.64, 42.24], [-6.4, 5.52, 42.28], [0.22, 5.45, 42.47], [-3.99, 11.11, 42.0], [2.16, 5.98, 41.98], [0.37, 3.44, 41.98], [-6.52, 7.54, 42.0], [-0.91, 8.56, 40.43], [-3.09, 5.48, 40.43], [3.44, 5.48, 40.43], [1.26, 2.4, 40.43], [-3.08, 3.17, 40.43], [-3.1, 7.8, 40.43], [-5.64, 9.6, 40.43], [-0.54, 1.37, 40.43], [-0.53, 5.97, 40.43], [-5.65, 4.99, 40.43], [2.18, 5.99, 38.83], [-4.0, 11.14, 38.83], [-6.54, 7.54, 38.83], [0.36, 3.43, 38.83], [-4.18, 8.56, 38.5], [-2.0, 2.41, 38.5], [0.17, 5.48, 38.5], [-6.35, 5.48, 38.5], [-1.82, 4.98, 38.18], [-4.35, 5.99, 38.18], [-1.81, 9.59, 38.17], [-0.01, 7.54, 38.18], [1.26, 2.4, 36.58], [3.44, 5.48, 36.58], [-3.09, 5.48, 36.58], [-0.91, 8.56, 36.58], [-5.25, 9.32, 36.58], [-0.93, 1.65, 36.58], [-3.46, 3.44, 36.58], [-2.72, 7.53, 36.58], [-7.06, 5.97, 36.58], [0.88, 4.99, 36.58], [-4.35, 5.99, 34.98], [-1.82, 4.99, 34.98], [-0.01, 7.54, 34.98], [-1.82, 9.59, 34.98], [-2.0, 2.41, 34.65], [-4.18, 8.56, 34.65], [-6.35, 5.48, 34.65], [0.18, 5.48, 34.65], [-4.0, 11.13, 34.33], [2.18, 5.99, 34.33], [0.36, 3.43, 34.32], [-6.54, 7.54, 34.33], [-0.91, 8.56, 32.73], [-3.09, 5.48, 32.73], [3.44, 5.48, 32.73], [1.26, 2.4, 32.72], [-3.08, 3.17, 32.73], [-3.1, 7.8, 32.73], [-5.64, 9.6, 32.72], [-0.54, 1.37, 32.73], [-0.53, 5.97, 32.73], [-5.65, 4.99, 32.73], [2.17, 5.94, 31.17], [-3.99, 11.09, 31.14], [-6.47, 7.45, 31.32], [0.4, 3.44, 31.15], [-4.37, 8.61, 30.89], [-1.94, 2.42, 30.69], [0.21, 5.45, 30.67], [-6.39, 5.49, 30.84], [-1.82, 4.98, 30.42], [-4.34, 6.05, 30.4], [-1.86, 9.51, 30.49], [0.08, 7.56, 30.5], [1.17, 2.5, 28.51], [3.41, 5.44, 28.95], [-3.19, 5.49, 28.89], [-0.86, 8.65, 29.0], [-5.17, 9.11, 28.82], [-0.86, 1.56, 28.91], [-3.43, 3.47, 28.79], [-2.04, 7.1, 28.37], [-7.04, 6.12, 29.0], [1.02, 4.93, 28.83], [-4.44, 6.08, 27.31], [-1.75, 9.74, 27.55], [-3.75, 8.66, 26.91], [-6.51, 5.62, 27.13], [-4.11, 11.01, 26.96], [-7.07, 7.46, 26.56]], "relaxed_positions_A": [[-4.35, 6.16, 7.48], [-2.18, 7.58, 7.4], [-6.53, 4.73, 7.39], [-2.18, 9.23, 9.45], [-4.35, 10.78, 9.53], [-4.35, 7.68, 9.53], [-4.35, 6.16, 11.73], [-2.18, 7.7, 11.69], [-2.18, 10.77, 11.69], [-2.18, 9.23, 13.89], [-4.35, 10.77, 13.89], [-4.35, 7.69, 13.89], [-4.35, 6.16, 16.07], [-2.18, 7.69, 16.07], [-6.53, 4.62, 16.07], [-2.18, 9.23, 18.25], [-4.35, 10.77, 18.25], [-4.35, 7.69, 18.25], [-4.36, 6.13, 20.35], [-2.17, 7.72, 20.46], [-2.2, 10.75, 20.46], [-2.26, 9.25, 22.71], [-4.33, 10.88, 22.63], [-4.33, 7.63, 22.41], [-4.14, 6.09, 24.49], [-2.18, 7.75, 25.04], [-6.44, 5.03, 24.94], [4.35, 6.16, 7.48], [-6.53, 7.58, 7.4], [2.18, 4.73, 7.39], [2.17, 3.08, 9.45], [-0.0, 4.63, 9.53], [0.0, 1.53, 9.53], [4.35, 6.16, 11.73], [-6.53, 7.7, 11.69], [2.18, 4.61, 11.69], [-6.53, 9.23, 13.89], [0.0, 4.62, 13.89], [0.0, 1.54, 13.89], [0.0, 0.0, 16.07], [-6.53, 7.69, 16.07], [2.18, 4.62, 16.07], [2.18, 3.08, 18.25], [0.0, 4.62, 18.25], [0.0, 1.54, 18.25], [0.02, 0.03, 20.43], [-6.53, 7.72, 20.44], [2.2, 4.61, 20.48], [-6.46, 9.3, 22.72], [0.02, 4.66, 22.63], [0.1, 1.6, 22.65], [4.1, 6.23, 24.78], [-4.69, 8.73, 24.76], [2.01, 4.75, 24.77], [-0.0, 6.16, 7.48], [2.18, 7.58, 7.4], [-2.18, 4.73, 7.39], [-2.18, 3.08, 9.45], [-4.35, 4.63, 9.53], [0.0, 7.68, 9.53], [-0.0, 6.16, 11.73], [-2.18, 1.55, 11.69], [-2.18, 4.61, 11.69], [-2.18, 3.08, 13.89], [-4.35, 4.62, 13.89], [0.0, 7.69, 13.89], [0.0, 6.16, 16.07], [-2.18, 1.54, 16.07], [-2.18, 4.62, 16.07], [-2.18, 3.08, 18.25], [-4.35, 4.62, 18.25], [0.0, 7.69, 18.25], [-0.0, 6.16, 20.46], [2.18, 7.69, 20.45], [-2.17, 4.62, 20.42], [-2.15, 3.06, 22.62], [-4.39, 4.52, 22.51], [-0.1, 7.68, 22.68], [-0.02, 6.2, 24.83], [2.04, 7.71, 24.72], [-2.09, 4.73, 24.63], [-4.06, 11.01, 46.37], [-6.46, 7.63, 46.37], [-4.02, 8.46, 46.16], [-6.53, 5.6, 46.04], [-4.43, 5.92, 45.8], [-1.77, 9.67, 45.79], [1.26, 2.44, 44.36], [3.4, 5.47, 44.35], [-3.24, 5.47, 44.21], [-0.95, 8.7, 44.2], [-5.04, 9.16, 44.32], [-0.82, 1.56, 44.23], [-3.49, 3.45, 44.31], [-2.38, 7.29, 44.63], [-7.08, 5.99, 44.2], [1.09, 4.84, 44.27], [-4.37, 6.04, 42.68], [-1.82, 4.97, 42.75], [-0.01, 7.53, 42.74], [-1.87, 9.58, 42.68], [-1.99, 2.39, 42.47], [-4.31, 8.64, 42.24], [-6.41, 5.52, 42.28], [0.21, 5.45, 42.47], [-4.0, 11.11, 42.0], [2.16, 5.98, 41.98], [0.36, 3.44, 41.98], [-6.53, 7.54, 42.0], [-0.92, 8.56, 40.43], [-3.1, 5.48, 40.43], [3.43, 5.48, 40.43], [1.25, 2.4, 40.43], [-3.09, 3.17, 40.43], [-3.11, 7.8, 40.43], [-5.65, 9.6, 40.43], [-0.55, 1.37, 40.43], [-0.54, 5.97, 40.43], [-5.66, 4.99, 40.43], [2.17, 5.99, 38.83], [-4.01, 11.14, 38.83], [-6.55, 7.54, 38.83], [0.35, 3.43, 38.83], [-4.19, 8.56, 38.5], [-2.01, 2.41, 38.5], [0.17, 5.48, 38.5], [-6.36, 5.48, 38.5], [-1.83, 4.98, 38.18], [-4.36, 5.99, 38.18], [-1.82, 9.59, 38.18], [-0.02, 7.54, 38.18], [1.25, 2.4, 36.58], [3.43, 5.48, 36.58], [-3.1, 5.48, 36.58], [-0.92, 8.56, 36.58], [-5.26, 9.32, 36.58], [-0.93, 1.65, 36.58], [-3.47, 3.44, 36.58], [-2.73, 7.53, 36.58], [-7.06, 5.97, 36.58], [0.87, 4.99, 36.58], [-4.36, 5.99, 34.98], [-1.83, 4.99, 34.98], [-0.02, 7.54, 34.98], [-1.82, 9.59, 34.98], [-2.01, 2.41, 34.65], [-4.19, 8.56, 34.65], [-6.36, 5.48, 34.65], [0.17, 5.48, 34.65], [-4.01, 11.13, 34.33], [2.17, 5.99, 34.33], [0.35, 3.43, 34.33], [-6.55, 7.54, 34.33], [-0.92, 8.56, 32.73], [-3.1, 5.48, 32.73], [3.43, 5.48, 32.73], [1.25, 2.4, 32.73], [-3.09, 3.17, 32.73], [-3.11, 7.8, 32.73], [-5.65, 9.6, 32.73], [-0.55, 1.37, 32.73], [-0.54, 5.97, 32.73], [-5.66, 4.99, 32.73], [2.16, 5.95, 31.16], [-4.0, 11.1, 31.14], [-6.5, 7.47, 31.27], [0.38, 3.44, 31.14], [-4.36, 8.61, 30.9], [-1.95, 2.41, 30.71], [0.2, 5.45, 30.68], [-6.39, 5.49, 30.85], [-1.84, 4.97, 30.4], [-4.36, 6.06, 30.39], [-1.89, 9.52, 30.47], [0.06, 7.56, 30.48], [1.18, 2.47, 28.59], [3.4, 5.44, 28.95], [-3.19, 5.48, 28.88], [-0.87, 8.65, 28.99], [-5.15, 9.11, 28.81], [-0.87, 1.56, 28.9], [-3.47, 3.48, 28.77], [-2.08, 7.12, 28.36], [-7.04, 6.09, 28.98], [1.02, 4.91, 28.84], [-4.44, 6.07, 27.27], [-1.76, 9.72, 27.51], [-3.78, 8.66, 26.91], [-6.51, 5.62, 27.13], [-4.12, 11.01, 26.92], [-7.05, 7.46, 26.55]], "largest_force_eV_per_A": 0.051}, "notes_on_the_results": {"warnings": ["La₂Zr₂O₇'s bare levels, and so the dipole, are those of its partly filled plane, and may be far from a real surface's. So may the line-up, where the crystals hardly bond.", "The joined cell has rearranged, moving an atom of F in BaF₂ by 2.1 Å, and another search could end elsewhere."]}, "run_times": ["structure search with the learned potential PET-MAD and D3 (191 atoms): 340 s on 16 vCPUs (AMD EPYC).", "r²SCAN+rVV10 potentials and edges of a bulk crystal in our DFT code, 2 runs (3 to 22 atoms): 9 to 10 s each on 16 vCPUs (AMD EPYC).", "HSE06 band edges of a bulk crystal in our DFT code (3 atoms): 6 s on 16 vCPUs (AMD EPYC).", "HSE06 band edges of a bulk crystal in our DFT code (22 atoms): 13 s on 60 vCPUs (AMD EPYC).", "r²SCAN+rVV10 relaxation of a slab in our DFT code, 3 runs (81 to 191 atoms): 62 to 715 s each on 16 vCPUs (Intel Xeon).", "r²SCAN+rVV10 single point of a slab in our DFT code, 3 runs (81 to 191 atoms): 50 to 406 s each on 16 vCPUs (Intel Xeon)."]}